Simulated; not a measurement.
{"series": "Ideal strengths of zinc-blende CdTe", "what_changes": "the load", "about": "These values are gathered from the members' own records, and the series may have further members that aren't given here. A pair of members is compared in the methods that have both. The methods disagree on it if two put it in opposite orders, each by more than any stated margin, and it's otherwise too close to tell if one is within that margin. Signs are counted likewise. A percentage is null where the mean size is within the margin. Agreement between methods doesn't show that they're right.", "quantities": [{"quantity": "the peak stress, in GPa", "methods_and_checks": [{"for": ["tension along [1 0 0]", "tension along [1 1 0]", "tension along [1 1 1]", "tension along [2 1 0]", "tension along [2 1 1]", "tension along [2 2 1]"], "about": "The ideal strength is the first peak of the true stress against the engineering strain, along a path that keeps the cell's periodicity and the symmetry that the load leaves. It is an upper bound for a crystal with no defects, and real ones usually fail far below it. Each functional followed its own path in VASP 6.6.1 (a patched build), but any value of HSE06's is an estimate from a single point. On the cases calculated so far, the main method missed its check against published measurements, most of them taken from abstracts or at second hand: the limit in tension should be at least the strength of the best whiskers, nanowires and sheets, and was 2.4 times that at the median of 31 axes. But it was over 10% below in 5, mostly fcc metals along [1 1 0], whose measurements are themselves doubtful. Over all, the order was right in 84% of the pairs whose measurements differ by over 30%."}, {"for": ["compression along [1 0 0]", "compression along [1 1 0]", "compression along [1 1 1]", "uniaxial strain normal to (1 0 0)", "uniaxial strain normal to (1 1 0)", "uniaxial strain normal to (1 1 1)", "biaxial tension in (1 0 0)", "biaxial tension in (1 1 0)", "biaxial tension in (1 1 1)", "hydrostatic tension"], "about": "The ideal strength is the first peak of the true stress against the engineering strain, along a path that keeps the cell's periodicity and the symmetry that the load leaves. It is an upper bound for a crystal with no defects, and real ones usually fail far below it. Each functional followed its own path in VASP 6.6.1 (a patched build), but any value of HSE06's is an estimate from a single point. Values of this sort haven't been checked against measurements."}, {"for": ["shear on (0 0 1) along [1 0 0]", "shear on (0 0 1) along [1 1 0]", "shear on (1 1 0) along [0 0 1]", "shear on (1 1 0) along [1 -1 0]", "shear on (1 1 1) along [-1 -1 2]", "shear on (1 1 1) along [1 -1 0]", "shear on (1 1 1) along [1 1 -2]"], "about": "The ideal strength is the first peak of the true stress against the engineering strain, along a path that keeps the cell's periodicity and the symmetry that the load leaves. It is an upper bound for a crystal with no defects, and real ones usually fail far below it. Each functional followed its own path in VASP 6.6.1 (a patched build), but any value of HSE06's is an estimate from a single point. On the cases calculated so far, the main method missed its check against published measurements, most of them taken from abstracts or at second hand: a crystal's lowest limit in shear differed from the stress at an indenter's first pop-in by 38% (1.9 GPa) at the median of 22 crystals, and was the higher in 12, and the order was right in 83% of the pairs whose measurements differ by over 30%."}], "members": [{"member": "tension along [1 0 0]", "note": "In r²SCAN the path becomes unstable at about 28.4% strain and 10.1 GPa, which is 75% of its highest stress, by a long elastic wave that runs along about (0.7, -0.7, 0) in x, y and z and moves the atoms along (0.7, 0.7, 0). Beyond that the crystal would leave this path. It may fail there, or turn into a less symmetric form that carries more, which wasn't followed. HSE06's estimate is rough, since on its coarser k-mesh the same estimate of r²SCAN's own stress is 6% off.", "r2SCAN": 13.4, "PBEsol": 12.0, "RPBE": 10.2, "HSE06": 14.4}, {"member": "tension along [1 1 0]", "note": "HSE06's estimate is rough, since on its coarser k-mesh the same estimate of r²SCAN's own stress is 5% off.", "r2SCAN": 4.93, "PBEsol": 4.93, "RPBE": 4.53, "HSE06": 5.74}, {"member": "tension along [1 1 1]", "r2SCAN": 6.56, "PBEsol": 7.03, "RPBE": 4.14, "HSE06": 6.23}, {"member": "tension along [2 1 0]", "note": "HSE06's estimate is rough, since on its coarser k-mesh the same estimate of r²SCAN's own stress is 6% off.", "r2SCAN": 5.5, "PBEsol": 5.56, "RPBE": 4.91, "HSE06": 6.41}, {"member": "tension along [2 1 1]", "r2SCAN": 6.33, "PBEsol": 6.72, "RPBE": 4.21, "HSE06": 6.17}, {"member": "tension along [2 2 1]", "r2SCAN": 5.7, "PBEsol": 5.83, "RPBE": 4.09, "HSE06": 6.46}, {"member": "compression along [1 0 0]", "note": "In r²SCAN the path becomes unstable at about 28.4% strain and 3.13 GPa, which is 93% of its highest stress, by a soft phonon at q = (0, 1, 0). Beyond that the crystal would leave this path. It may fail there, or turn into a less symmetric form that carries more, which wasn't followed. In r²SCAN there is no peak. The stress hadn't clearly fallen at a strain of 30.0%, where the path was ended. Its highest was 3.38 GPa. In PBEsol there is no peak. The stress hadn't clearly fallen at a strain of 30.0%, where the path was ended. Its highest was 2.82 GPa. In RPBE there is no peak. The stress hadn't clearly fallen at a strain of 30.0%, where the path was ended. Its highest was 3.47 GPa."}, {"member": "compression along [1 1 0]", "note": "In r²SCAN the path becomes unstable at about 11.3% strain and 5.56 GPa, which is 39% of its highest stress, by a long elastic wave that runs along about (0, 0, 1) in x, y and z and moves the atoms along (0, 1, 0). Beyond that the crystal would leave this path. It may fail there, or turn into a less symmetric form that carries more, which wasn't followed.", "r2SCAN": 14.2, "PBEsol": 11.3, "RPBE": 10.6, "HSE06": 14.3}, {"member": "compression along [1 1 1]", "note": "In r²SCAN the path becomes unstable at about 24.3% strain and 9.31 GPa, which is 92% of its highest stress, by a long elastic wave that runs along about (0, 0.7, 0.7) in x, y and z and moves the atoms along (1, 0, 0). Beyond that the crystal would leave this path. It may fail there, or turn into a less symmetric form that carries more, which wasn't followed. In r²SCAN there is no peak. The stress hadn't clearly fallen at a strain of 30.0%, where the path was ended. Its highest was 10.1 GPa. In RPBE there is no peak. The stress hadn't clearly fallen at a strain of 30.0%, where the path was ended. Its highest was 8.85 GPa.", "PBEsol": 8.15}, {"member": "shear on (0 0 1) along [1 0 0]", "r2SCAN": 5.06, "PBEsol": 4.82, "RPBE": 4.61, "HSE06": 5.58}, {"member": "shear on (0 0 1) along [1 1 0]", "r2SCAN": 4.73, "PBEsol": 4.67, "RPBE": 3.59, "HSE06": 4.83}, {"member": "shear on (1 1 0) along [0 0 1]", "r2SCAN": 5.0, "PBEsol": 4.73, "RPBE": 4.62, "HSE06": 5.47}, {"member": "shear on (1 1 0) along [1 -1 0]", "note": "In r²SCAN the path becomes unstable at about 45.9% strain and 2.76 GPa, which is 80% of its highest stress, by a soft phonon at q = (0, 0, 1). Beyond that the crystal would leave this path. It may fail there, or turn into a less symmetric form that carries more, which wasn't followed. HSE06's estimate is rough, since on its coarser k-mesh the same estimate of r²SCAN's own stress is 16% off.", "r2SCAN": 3.44, "PBEsol": 2.62, "RPBE": 3.14, "HSE06": 3.63}, {"member": "shear on (1 1 1) along [-1 -1 2]", "note": "In r²SCAN the path becomes unstable at about 26.2% strain and 3.51 GPa, which is 79% of its highest stress, by a long elastic wave that runs along about (-0.4, 0, 0.9) in x, y and z and moves the atoms along (0, -1, 0). Beyond that the crystal would leave this path. It may fail there, or turn into a less symmetric form that carries more, which wasn't followed.", "r2SCAN": 4.45, "PBEsol": 4.25, "RPBE": 3.44, "HSE06": 4.53}, {"member": "shear on (1 1 1) along [1 -1 0]", "note": "HSE06's estimate is rough, since on its coarser k-mesh the same estimate of r²SCAN's own stress is 5% off.", "r2SCAN": 2.19, "PBEsol": 2.07, "RPBE": 2.29, "HSE06": 2.48}, {"member": "shear on (1 1 1) along [1 1 -2]", "note": "HSE06's estimate is rough, since on its coarser k-mesh the same estimate of r²SCAN's own stress is 14% off. The peak is far out, so a distortion that the path forbids may well set in much earlier.", "r2SCAN": 2.08, "PBEsol": 1.83, "RPBE": 2.33, "HSE06": 2.4}, {"member": "uniaxial strain normal to (1 0 0)", "note": "In r²SCAN the path becomes unstable at about 26.0% strain and 9.44 GPa, which is 80% of its highest stress, by a soft phonon at q = (0, 1, 0). Beyond that the crystal would leave this path. It may fail there, or turn into a less symmetric form that carries more, which wasn't followed.", "r2SCAN": 11.8, "PBEsol": 11.6, "RPBE": 8.76, "HSE06": 12.0}, {"member": "uniaxial strain normal to (1 1 0)", "note": "In r²SCAN the path becomes unstable at about 16.1% strain and 6.47 GPa, which is 94% of its highest stress, by a soft phonon at q = (0, 0, 1). Beyond that the crystal would leave this path. It may fail there, or turn into a less symmetric form that carries more, which wasn't followed.", "r2SCAN": 6.88, "PBEsol": 7.17, "RPBE": 4.75, "HSE06": 6.67}, {"member": "uniaxial strain normal to (1 1 1)", "r2SCAN": 6.08, "PBEsol": 6.43, "RPBE": 3.96, "HSE06": 5.78}, {"member": "biaxial tension in (1 0 0)", "note": "In r²SCAN the path becomes unstable at about 19.9% strain and 6.23 GPa, which is 80% of its highest stress, by a soft phonon at q = (0, 1, 0). Beyond that the crystal would leave this path. It may fail there, or turn into a less symmetric form that carries more, which wasn't followed. HSE06's estimate is rough, since on its coarser k-mesh the same estimate of r²SCAN's own stress is 18% off.", "r2SCAN": 7.76, "PBEsol": 5.6, "RPBE": 6.62, "HSE06": 9.25}, {"member": "biaxial tension in (1 1 0)", "note": "In r²SCAN the path becomes unstable at about 11.8% strain and 6.01 GPa, which is 93% of its highest stress, by a soft phonon at q = (0, 0, 1). Beyond that the crystal would leave this path. It may fail there, or turn into a less symmetric form that carries more, which wasn't followed.", "r2SCAN": 6.46, "PBEsol": 6.7, "RPBE": 4.4, "HSE06": 6.2}, {"member": "biaxial tension in (1 1 1)", "note": "In r²SCAN the path becomes unstable at about 14.3% strain and 6.28 GPa, which is 94% of its highest stress, by a soft phonon at q = (1, 0, 0). Beyond that the crystal would leave this path. It may fail there, or turn into a less symmetric form that carries more, which wasn't followed.", "r2SCAN": 6.71, "PBEsol": 6.87, "RPBE": 4.76, "HSE06": 6.62}, {"member": "hydrostatic tension", "note": "In r²SCAN the path becomes unstable at about 11.4% strain and 6.1 GPa, which is 97% of its highest stress, by a long elastic wave that runs along about (1, 0, 0) in x, y and z and moves the atoms along (0, 1, 0). Beyond that the crystal would leave this path. It may fail there, or turn into a less symmetric form that carries more, which wasn't followed.", "r2SCAN": 6.29, "PBEsol": 6.26, "RPBE": 4.55, "HSE06": 6.24}], "agreement": {"margin": 0.2, "all methods": {"on_each_member's_sign": {"agree": 21, "disagree": 0}, "on_each_pair's_order": {"agree": 141, "disagree": 38, "too_close_to_tell": 31}}, "r2SCAN against PBEsol": {"on_each_member's_sign": {"agree": 21, "disagree": 0}, "on_each_pair's_order": {"agree": 181, "disagree": 10, "too_close_to_tell": 19}, "mean_difference": 0.312, "mean_absolute_difference_as_percent_of_the_mean_size": 8.3, "mean_absolute_difference_in_changes_between_members_as_percent_of_their_mean_size": 27.2}, "RPBE against PBEsol": {"on_each_member's_sign": {"agree": 21, "disagree": 0}, "on_each_pair's_order": {"agree": 145, "disagree": 33, "too_close_to_tell": 32}, "mean_difference": -1.17, "mean_absolute_difference_as_percent_of_the_mean_size": 22.5, "mean_absolute_difference_in_changes_between_members_as_percent_of_their_mean_size": 47.2}, "HSE06 against PBEsol": {"on_each_member's_sign": {"agree": 21, "disagree": 0}, "on_each_pair's_order": {"agree": 167, "disagree": 17, "too_close_to_tell": 26}, "mean_difference": 0.59, "mean_absolute_difference_as_percent_of_the_mean_size": 14.7, "mean_absolute_difference_in_changes_between_members_as_percent_of_their_mean_size": 41.1}}}, {"quantity": "the strain at the peak, in per cent", "methods_and_checks": [{"for": ["tension along [1 0 0]", "tension along [1 1 0]", "tension along [1 1 1]", "tension along [2 1 0]", "tension along [2 1 1]", "tension along [2 2 1]"], "about": "The ideal strength is the first peak of the true stress against the engineering strain, along a path that keeps the cell's periodicity and the symmetry that the load leaves. It is an upper bound for a crystal with no defects, and real ones usually fail far below it. Each functional followed its own path in VASP 6.6.1 (a patched build), but any value of HSE06's is an estimate from a single point. On the cases calculated so far, the main method missed its check against published measurements, most of them taken from abstracts or at second hand: the limit in tension should be at least the strength of the best whiskers, nanowires and sheets, and was 2.4 times that at the median of 31 axes. But it was over 10% below in 5, mostly fcc metals along [1 1 0], whose measurements are themselves doubtful. Over all, the order was right in 84% of the pairs whose measurements differ by over 30%."}, {"for": ["compression along [1 0 0]", "compression along [1 1 0]", "compression along [1 1 1]", "uniaxial strain normal to (1 0 0)", "uniaxial strain normal to (1 1 0)", "uniaxial strain normal to (1 1 1)", "biaxial tension in (1 0 0)", "biaxial tension in (1 1 0)", "biaxial tension in (1 1 1)", "hydrostatic tension"], "about": "The ideal strength is the first peak of the true stress against the engineering strain, along a path that keeps the cell's periodicity and the symmetry that the load leaves. It is an upper bound for a crystal with no defects, and real ones usually fail far below it. Each functional followed its own path in VASP 6.6.1 (a patched build), but any value of HSE06's is an estimate from a single point. Values of this sort haven't been checked against measurements."}, {"for": ["shear on (0 0 1) along [1 0 0]", "shear on (0 0 1) along [1 1 0]", "shear on (1 1 0) along [0 0 1]", "shear on (1 1 0) along [1 -1 0]", "shear on (1 1 1) along [-1 -1 2]", "shear on (1 1 1) along [1 -1 0]", "shear on (1 1 1) along [1 1 -2]"], "about": "The ideal strength is the first peak of the true stress against the engineering strain, along a path that keeps the cell's periodicity and the symmetry that the load leaves. It is an upper bound for a crystal with no defects, and real ones usually fail far below it. Each functional followed its own path in VASP 6.6.1 (a patched build), but any value of HSE06's is an estimate from a single point. On the cases calculated so far, the main method missed its check against published measurements, most of them taken from abstracts or at second hand: a crystal's lowest limit in shear differed from the stress at an indenter's first pop-in by 38% (1.9 GPa) at the median of 22 crystals, and was the higher in 12, and the order was right in 83% of the pairs whose measurements differ by over 30%."}], "members": [{"member": "tension along [1 0 0]", "note": "In r²SCAN the path becomes unstable at about 28.4% strain and 10.1 GPa, which is 75% of its highest stress, by a long elastic wave that runs along about (0.7, -0.7, 0) in x, y and z and moves the atoms along (0.7, 0.7, 0). Beyond that the crystal would leave this path. It may fail there, or turn into a less symmetric form that carries more, which wasn't followed. HSE06's estimate is rough, since on its coarser k-mesh the same estimate of r²SCAN's own stress is 6% off.", "r2SCAN": 42.5, "PBEsol": 37.5, "RPBE": 42.5}, {"member": "tension along [1 1 0]", "note": "HSE06's estimate is rough, since on its coarser k-mesh the same estimate of r²SCAN's own stress is 5% off.", "r2SCAN": 23.8, "PBEsol": 20.0, "RPBE": 27.5}, {"member": "tension along [1 1 1]", "r2SCAN": 15.7, "PBEsol": 16.5, "RPBE": 12.5}, {"member": "tension along [2 1 0]", "note": "HSE06's estimate is rough, since on its coarser k-mesh the same estimate of r²SCAN's own stress is 6% off.", "r2SCAN": 25.0, "PBEsol": 22.5, "RPBE": 27.5}, {"member": "tension along [2 1 1]", "r2SCAN": 19.0, "PBEsol": 20.0, "RPBE": 15.7}, {"member": "tension along [2 2 1]", "r2SCAN": 20.0, "PBEsol": 20.0, "RPBE": 15.0}, {"member": "compression along [1 0 0]", "note": "In r²SCAN the path becomes unstable at about 28.4% strain and 3.13 GPa, which is 93% of its highest stress, by a soft phonon at q = (0, 1, 0). Beyond that the crystal would leave this path. It may fail there, or turn into a less symmetric form that carries more, which wasn't followed. In r²SCAN there is no peak. The stress hadn't clearly fallen at a strain of 30.0%, where the path was ended. Its highest was 3.38 GPa. In PBEsol there is no peak. The stress hadn't clearly fallen at a strain of 30.0%, where the path was ended. Its highest was 2.82 GPa. In RPBE there is no peak. The stress hadn't clearly fallen at a strain of 30.0%, where the path was ended. Its highest was 3.47 GPa."}, {"member": "compression along [1 1 0]", "note": "In r²SCAN the path becomes unstable at about 11.3% strain and 5.56 GPa, which is 39% of its highest stress, by a long elastic wave that runs along about (0, 0, 1) in x, y and z and moves the atoms along (0, 1, 0). Beyond that the crystal would leave this path. It may fail there, or turn into a less symmetric form that carries more, which wasn't followed.", "r2SCAN": 22.0, "PBEsol": 21.0, "RPBE": 22.0}, {"member": "compression along [1 1 1]", "note": "In r²SCAN the path becomes unstable at about 24.3% strain and 9.31 GPa, which is 92% of its highest stress, by a long elastic wave that runs along about (0, 0.7, 0.7) in x, y and z and moves the atoms along (1, 0, 0). Beyond that the crystal would leave this path. It may fail there, or turn into a less symmetric form that carries more, which wasn't followed. In r²SCAN there is no peak. The stress hadn't clearly fallen at a strain of 30.0%, where the path was ended. Its highest was 10.1 GPa. In RPBE there is no peak. The stress hadn't clearly fallen at a strain of 30.0%, where the path was ended. Its highest was 8.85 GPa.", "PBEsol": 25.0}, {"member": "shear on (0 0 1) along [1 0 0]", "r2SCAN": 26.9, "PBEsol": 26.2, "RPBE": 29.5}, {"member": "shear on (0 0 1) along [1 1 0]", "r2SCAN": 33.7, "PBEsol": 35.0, "RPBE": 26.7}, {"member": "shear on (1 1 0) along [0 0 1]", "r2SCAN": 25.4, "PBEsol": 24.5, "RPBE": 28.0}, {"member": "shear on (1 1 0) along [1 -1 0]", "note": "In r²SCAN the path becomes unstable at about 45.9% strain and 2.76 GPa, which is 80% of its highest stress, by a soft phonon at q = (0, 0, 1). Beyond that the crystal would leave this path. It may fail there, or turn into a less symmetric form that carries more, which wasn't followed. HSE06's estimate is rough, since on its coarser k-mesh the same estimate of r²SCAN's own stress is 16% off.", "r2SCAN": 59.5, "PBEsol": 56.0, "RPBE": 56.0}, {"member": "shear on (1 1 1) along [-1 -1 2]", "note": "In r²SCAN the path becomes unstable at about 26.2% strain and 3.51 GPa, which is 79% of its highest stress, by a long elastic wave that runs along about (-0.4, 0, 0.9) in x, y and z and moves the atoms along (0, -1, 0). Beyond that the crystal would leave this path. It may fail there, or turn into a less symmetric form that carries more, which wasn't followed.", "r2SCAN": 38.5, "PBEsol": 38.5, "RPBE": 33.1}, {"member": "shear on (1 1 1) along [1 -1 0]", "note": "HSE06's estimate is rough, since on its coarser k-mesh the same estimate of r²SCAN's own stress is 5% off.", "r2SCAN": 38.5, "PBEsol": 35.0, "RPBE": 38.5}, {"member": "shear on (1 1 1) along [1 1 -2]", "note": "HSE06's estimate is rough, since on its coarser k-mesh the same estimate of r²SCAN's own stress is 14% off. The peak is far out, so a distortion that the path forbids may well set in much earlier.", "r2SCAN": 49.0, "PBEsol": 43.9, "RPBE": 56.0}, {"member": "uniaxial strain normal to (1 0 0)", "note": "In r²SCAN the path becomes unstable at about 26.0% strain and 9.44 GPa, which is 80% of its highest stress, by a soft phonon at q = (0, 1, 0). Beyond that the crystal would leave this path. It may fail there, or turn into a less symmetric form that carries more, which wasn't followed.", "r2SCAN": 48.0, "PBEsol": 48.0, "RPBE": 45.0}, {"member": "uniaxial strain normal to (1 1 0)", "note": "In r²SCAN the path becomes unstable at about 16.1% strain and 6.47 GPa, which is 94% of its highest stress, by a soft phonon at q = (0, 0, 1). Beyond that the crystal would leave this path. It may fail there, or turn into a less symmetric form that carries more, which wasn't followed.", "r2SCAN": 21.0, "PBEsol": 21.0, "RPBE": 18.0}, {"member": "uniaxial strain normal to (1 1 1)", "r2SCAN": 13.5, "PBEsol": 14.2, "RPBE": 11.4}, {"member": "biaxial tension in (1 0 0)", "note": "In r²SCAN the path becomes unstable at about 19.9% strain and 6.23 GPa, which is 80% of its highest stress, by a soft phonon at q = (0, 1, 0). Beyond that the crystal would leave this path. It may fail there, or turn into a less symmetric form that carries more, which wasn't followed. HSE06's estimate is rough, since on its coarser k-mesh the same estimate of r²SCAN's own stress is 18% off.", "r2SCAN": 26.0, "PBEsol": 20.0, "RPBE": 27.0}, {"member": "biaxial tension in (1 1 0)", "note": "In r²SCAN the path becomes unstable at about 11.8% strain and 6.01 GPa, which is 93% of its highest stress, by a soft phonon at q = (0, 0, 1). Beyond that the crystal would leave this path. It may fail there, or turn into a less symmetric form that carries more, which wasn't followed.", "r2SCAN": 16.0, "PBEsol": 16.0, "RPBE": 14.0}, {"member": "biaxial tension in (1 1 1)", "note": "In r²SCAN the path becomes unstable at about 14.3% strain and 6.28 GPa, which is 94% of its highest stress, by a soft phonon at q = (1, 0, 0). Beyond that the crystal would leave this path. It may fail there, or turn into a less symmetric form that carries more, which wasn't followed.", "r2SCAN": 20.0, "PBEsol": 20.0, "RPBE": 18.0}, {"member": "hydrostatic tension", "note": "In r²SCAN the path becomes unstable at about 11.4% strain and 6.1 GPa, which is 97% of its highest stress, by a long elastic wave that runs along about (1, 0, 0) in x, y and z and moves the atoms along (0, 1, 0). Beyond that the crystal would leave this path. It may fail there, or turn into a less symmetric form that carries more, which wasn't followed.", "r2SCAN": 14.0, "PBEsol": 14.0, "RPBE": 14.0}], "agreement": {"margin": 2.0, "all methods": {"on_each_member's_sign": {"agree": 21, "disagree": 0}, "on_each_pair's_order": {"agree": 158, "disagree": 3, "too_close_to_tell": 49}}, "r2SCAN against PBEsol": {"on_each_member's_sign": {"agree": 21, "disagree": 0}, "on_each_pair's_order": {"agree": 170, "disagree": 0, "too_close_to_tell": 40}, "mean_difference": 1.34, "mean_absolute_difference_as_percent_of_the_mean_size": 6.3, "mean_absolute_difference_in_changes_between_members_as_percent_of_their_mean_size": 19.0}, "RPBE against PBEsol": {"on_each_member's_sign": {"agree": 21, "disagree": 0}, "on_each_pair's_order": {"agree": 159, "disagree": 3, "too_close_to_tell": 48}, "mean_difference": 0.386, "mean_absolute_difference_as_percent_of_the_mean_size": 15.4, "mean_absolute_difference_in_changes_between_members_as_percent_of_their_mean_size": 45.2}}}]}